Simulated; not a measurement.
{"material": "Fm-3m LaH₂(111) on P2₁/m V₂O₅(001)", "family": "metals on semiconductors and insulators", "design": {"substrate": "V2O5", "film": "LaH2", "fit": 1}, "method": "Our DFT code. r²SCAN+rVV10 with PAW at 480 eV and a dipole correction, on two stoichiometric slabs that meet at one interface, in vacuum. A metal's slab is about 12 Å thick, and another's about 18 to 22 Å, or less in the densest crystals. The learned potential PET-MAD, with D3, thins the strained film, relaxes each slab's far face, and searches the placings of a few stored endings. It moves a magnetic metal, and some other magnets, only as a whole, and those thin as a usual metal does. For up to three pairs of endings, DFT then relaxes up to 6 Å on each side of the interface, with the rest of the film rigid, and the same atoms of each slab alone. The values are those of the pair with the highest work of separation less the cost of its two cuts, which is the potential's less what the bare slabs gain in DFT. Band edges are the unstrained bulk crystals' in HSE06, plus spin–orbit shifts from r²SCAN in VASP where an element is as heavy as Cu (in a magnet, only with Se, Br, Te or I). They are lined up by the atoms' potentials in each slab's middle, and followed to the interface along any field there. Where a metal's carriers enter r²SCAN's own bands, they are read just behind the relaxed atoms. The crystals were relaxed once beforehand in VASP's r²SCAN+rVV10, and PET-MAD ranked their faces.", "check_against_measurements": {"summary": "The barriers were compared with published measurements on 249 pairs, whatever face was measured and with a pair's two barriers related by its measured gap, and were 0.45 eV off for electrons and 0.53 for holes (root mean square), with the largest misses on wide gaps. Their differences between two substrates under one metal beat predicting none, though for electrons only narrowly without the gaps of over 5 eV, but those between two metals on one substrate didn't: they were 0.44 eV off against 0.38, though 70% of those measured at 0.2 eV or more had the right sign. The works were compared with those of 62 pairs, mostly from liquid drops on ceramics or glass and then raised by 28% (the median by which the solid metals' calculated surface energies exceed their liquids' measured surface tensions), and were 0.76 J/m² too high on average, most of all on nitrides, SiC and diamond, and their differences were worse than predicting none (1.04 against 0.54 J/m²). The dipole is unchecked. Where two metals' barriers were calculated to differ by 0.65 eV or more, the measured difference was typically a third of that, so a ranking of metals is the calculation's, and may not hold in real contacts. The 25 electron barriers that were calculated at 0.6 eV or less, with 1.5 eV or more for holes, were 0.5 eV too low on average. About a fifth of the library was added after this comparison: most of its magnets, ordered alloys and semimetals, every crystal of over 24 atoms, and those with Pr, Nd or a noble gas. Eleven electron barriers with those metals, seven of them Cr's, were then 0.77 eV off, or 0.43 without Cr on BN, which was 2.2 eV too low. Three more were stopped unfinished.", "properties": {"electron barrier": {"bar": "missed, with an error in a change of substrate of 0.63 eV, against a bar of 0.40 and 1.31 for predicting no change", "least_change_taken_as_resolved": "0.65 eV"}, "hole barrier": {"bar": "missed, with an error in a change of substrate of 0.80 eV, against a bar of 0.40 and 1.71 for predicting no change", "least_change_taken_as_resolved": "0.8 eV"}}, "failed": {"a barrier's change between two metals on one substrate": "an error of 0.44 eV, against a bar of 0.40 and 0.38 for predicting no change", "work of separation": "an error in a change of 1.04 J/m², against a bar of 0.45 and 0.54 for predicting no change"}}, "known_limit": "Against measurements of liquid metals on crystals with a gap, this method's works of separation did worse than predicting no change. They are those of ideal, clean faces, and can be many times the measured ones, above all on diamond, SiC and nitrides.", "no_result": "In the learned potential PET-MAD the two crystals' atoms mix at once, so the search found no abrupt interface.", "run_times": ["a step, with no result: 341 s on 16 vCPUs (AMD EPYC).", "HSE06 band edges of a bulk crystal in our DFT code (14 atoms): 11 s on 16 vCPUs (AMD EPYC).", "r²SCAN+rVV10 potentials and edges of a bulk crystal in our DFT code (14 atoms): 6 s on 16 vCPUs (AMD EPYC)."]}